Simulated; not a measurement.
{"title": "Diffusion of Ti through Ta₄N₅, as an interstitial", "series": ["Guests in Ta₄N₅, between the sites", "Ti in conducting nitrides, between the sites"], "method": "Plane-wave PAW DFT in our DFT code, in a neutral periodic cell of the ideal crystal, of fixed size, at 0 K, with no zero-point energy or spin–orbit coupling. The learned potentials PET-MAD-S 1.6 and PET-OMat-S 1.0 proposed starting structures, and give none of the values. r²SCAN relaxed them with quicker settings: a 2×2×2 k-mesh, a smearing of 0.2 eV, coarser grids, larger cores for a host's late metals, and plane waves that fade out around 390 eV. r²SCAN's energies are single points at those structures, on a 5×5×5 mesh (interpolated from a coarser one) with that cutoff at 510 eV and a search for lower electronic and magnetic states, and are extrapolated from a smearing of 0.1 eV to none. PBEsol, RPBE and optB86b-vdW gave single points on the coarse mesh, with spin only where r²SCAN has moments and with those structures stretched to each one's own lattice, and take r²SCAN's correction for the mesh. HSE06 did likewise at r²SCAN's lattice, for r²SCAN's lowest form and highest saddle alone, though a hybrid on so coarse a mesh is unreliable in a conductor. Tantalum has 13 valence electrons.", "search": "As the barrier was high, each potential first led a narrow search of its own. Since a low form had been set aside, a wider search let a displaced atom go about 6.2 Å from the guest, in place of 4.7. That one isn't kept. In the one that is, the potential found 31 forms and tried 102 paths between them. Over all the searches, r²SCAN made 65 relaxations, screened the saddles that could matter by single points, and made 47 climbing-image elastic bands, from bent starts. No saddle's vibrations were calculated. The search lets the guest push out a host atom that stays near, but adds no other defect to the ideal crystal. This is diffusion through the perfect lattice, while in a real film grain boundaries are often much faster.", "definitions": "The migration barrier is the highest saddle of the lowest path found on which the guest can travel without end, over the defect's lowest form. The highest saddle over the guest's own element is the solution energy plus the barrier. The guest comes from hexagonal close-packed Ti. A relaxation volume is by how much the defect would swell the crystal at a fixed shape (which the bulk modulus also assumes), and directions are on the conventional cell's three axes.", "known_errors": "Interstitials' barriers in compounds haven't been checked against measurements. In tests, a final mesh 1.6 times as dense moved 9 barriers by 0.01 eV on average (0.4% of their size, and 0.03 eV at most), and 21 vacancies' formation energies by 0.03 eV on average (1.4% of their size, and 0.13 eV at most). Cells of twice the size moved 14 barriers by 0.09 eV on average (3.0% of their size, and 0.39 eV at most), and 12 vacancies' formation energies by 0.07 eV on average (2.3% of their size, and 0.29 eV at most). VASP in our DFT code's place moved 7 barriers by 0.01 eV on average (0.3% of their size, and 0.02 eV at most), and 4 vacancies' formation energies by 0.01 eV on average (0.3% of their size, and 0.02 eV at most). The search can miss a lower path or form. Of 53 routes that a test searched again, twice as hard and with other potentials, 4 ended with a saddle or a resting form over 0.1 eV lower, and 2 with one that much higher, by up to 23% of the barrier. ", "host": {"name": "Ta₄N₅", "structure": "rock salt with ordered vacancies on a fifth of the metal sites", "space_group": "I4/m (87)", "r²SCAN lattice constants, Å": [6.864, 6.864, 4.267], "r²SCAN bulk modulus, GPa": 311, "supercell": "135 sites, at least 12.6 Å from their images", "formation energy, eV per atom": {"r²SCAN": -1.26, "PBEsol": -1.26, "RPBE": -0.89, "optB86b-vdW": -1.26}, "r²SCAN mean Bader charges, e": {"Ta": 2.19, "N": -1.75}, "r²SCAN chemical potentials, in eV from the pure elements'": {"Ta-rich": {"Ta": 0.0, "N": -2.27}, "N-rich (where Ta vacancies cost nothing)": {"Ta": -1.96, "N": -0.7}}}, "values": {"migration barrier, eV": {"r²SCAN": 5.18, "PBEsol": 5.43, "RPBE": 4.89, "optB86b-vdW": 5.23}, "solution energy, eV": {"r²SCAN": -1.13, "PBEsol": -1.47, "RPBE": -0.75, "optB86b-vdW": -1.37}, "highest saddle over the guest's own element, eV": {"r²SCAN": 4.06, "PBEsol": 3.96, "RPBE": 4.14, "optB86b-vdW": 3.86}, "directions": "That barrier is for travel along [0 0 1] or any equivalent.", "migration barrier in all three dimensions (an upper bound), eV": {"r²SCAN": 5.21, "PBEsol": 5.69, "RPBE": 5.05, "optB86b-vdW": 5.45, "HSE06": 5.48}, "agreement": "r²SCAN, PBEsol, RPBE and optB86b-vdW put the migration barrier from 4.89 to 5.43 eV, a spread of 10% of r²SCAN's value."}, "rates": {"about": "Each is log₁₀ of a rate in s⁻¹, as ν exp(−E/kT) with that functional's energy. ν is 4 THz, the frequency in a sine-shaped well of the limiting hop's r²SCAN height, length and mass. That leaves out the entropy and the number of equivalent hops, which can add two or more decades, and an error of 0.1 eV is 0.75 decades at 400 °C.", "one interstitial's passages over the highest saddle": {"100 °C": {"r²SCAN": -57.4, "PBEsol": -60.8, "RPBE": -53.4, "optB86b-vdW": -58.1}, "400 °C": {"r²SCAN": -26.2, "PBEsol": -28.1, "RPBE": -24.0, "optB86b-vdW": -26.6}, "800 °C": {"r²SCAN": -11.7, "PBEsol": -12.9, "RPBE": -10.4, "optB86b-vdW": -12.0}}}, "the lowest form, in r²SCAN": {"form": "The guest lies off the sites, 2.13 Å from the nearest.", "guest's nearest atoms' distances, Å": {"N": [2.15, 2.15, 2.15, 2.15, 2.2, 2.2]}, "guest's Bader charge, e": 1.68, "guest's Bader volume, Å³": 8.1, "guest's moment, μB": 0.0, "relaxation volume, Å³": 4.8, "atoms around the guest (x y z from it, Å)": "N -2.06 0.62 0.00; N 0.62 2.06 0.00; N -0.62 -2.06 0.00; N 2.06 -0.62 0.00; N 0.00 0.00 2.20; N 0.00 0.00 -2.20; Ta 0.76 1.95 2.19; Ta -1.95 0.76 -2.19; Ta 1.95 -0.76 -2.19; Ta -0.76 -1.95 -2.20; Ta -1.95 0.76 2.20; Ta -0.76 -1.95 2.20; Ta 0.76 1.95 -2.20; Ta 1.95 -0.76 2.20; Ta -1.55 2.80 0.00; Ta -2.80 -1.55 0.00; Ta 2.80 1.55 0.00; Ta 1.55 -2.80 0.00"}, "the highest saddle, in r²SCAN": {"on a hop in which": "an atom of Ta moves 2.82 Å", "guest's nearest atoms' distances, Å": {"N": [2.0, 2.04, 2.13, 2.2, 2.32, 2.41]}, "guest's Bader charge, e": 1.63, "guest's Bader volume, Å³": 8.2, "guest's moment, μB": 0.02, "relaxation volume, Å³": 12.6, "atoms around the guest (x y z from it, Å)": "N 0.55 1.92 -0.14; N -0.10 -0.30 2.02; N 1.88 -1.00 -0.15; N -0.35 -0.30 -2.15; N -2.20 0.73 0.06; N -0.96 -2.20 -0.22; Ta -2.20 -0.82 -1.13; Ta 2.51 1.05 -0.07; Ta 2.00 -0.87 1.96; Ta 0.46 1.77 -2.37; Ta -2.17 0.30 2.10; Ta -1.48 2.65 -0.05; Ta 1.96 -0.94 -2.26; Ta -0.91 -2.36 2.00; Ta 1.20 -3.04 -0.11"}, "path": {"about": "Energies here are r²SCAN's with the quicker settings, over form A, which is the lowest with the final ones. These hops can be repeated without end, and each round advances the guest by 2.13 Å along [0 0 1] on average.", "forms": {"A": {"energy, eV": 0.0, "form": "The guest lies off the sites, 2.13 Å from the nearest."}, "B": {"energy, eV": 0.32, "form": "The guest is on a site of Ta, 0.09 Å from its centre. An atom of Ta (3.1 Å from the guest) lies off the sites, 2.17 Å from an atom of N."}, "C": {"energy, eV": 1.52, "form": "The guest is on a site of Ta, 0.05 Å from its centre. Empty or shared site: Ta (3.0 Å from the guest). An atom of Ta (3.1 Å from the guest) lies off the sites, 2.13 Å from an atom of N. An atom of Ta (3.1 Å from the guest) lies off the sites, 2.13 Å from an atom of N."}, "D": {"energy, eV": 1.27, "form": "The guest is on a site of Ta, 0.04 Å from its centre. Empty or shared site: Ta (3.0 Å from the guest). An atom of Ta (3.0 Å from the guest) lies off the sites, 2.11 Å from an atom of N. An atom of Ta (3.0 Å from the guest) lies off the sites, 2.03 Å from an atom of N."}}, "hops": [{"from": "B", "to": "C", "in which": "an atom of Ta moves 2.97 Å", "top, eV": 4.76}, {"from": "C", "to": "B", "in which": "an atom of Ta moves 2.97 Å", "top, eV": 4.76}, {"from": "B", "to": "D", "in which": "an atom of Ta moves 2.82 Å", "top, eV": 5.13}, {"from": "D", "to": "D", "in which": "the guest moves 3.01 Å", "top, eV": 5.22}, {"from": "D", "to": "B", "in which": "an atom of Ta moves 2.82 Å", "top, eV": 5.13}]}, "run_times": ["r²SCAN relaxation of the perfect supercell, in our DFT code (135 atoms): 188 s on 16 vCPUs (AMD EPYC).", "r²SCAN single points at the full cutoff, on the fine mesh with a search for lower electronic states, and on the coarse mesh, in our DFT code (135 atoms): 647 s on 16 vCPUs (AMD EPYC).", "single points in PBEsol, RPBE, optB86b-vdW, in our DFT code (135 atoms): 196 s on 8 vCPUs (AMD EPYC).", "relaxations of a reference crystal or molecule in each functional, in our DFT code, 8 runs (1 to 9 atoms): 5 to 170 s each on 8 vCPUs (AMD EPYC).", "a search for forms and paths with the learned potential PET-MAD-S 1.6, which only proposes structures, 2 runs (136 atoms): 2,149 to 3,485 s each on 8 vCPUs (AMD EPYC).", "a stretch of the search for the lowest path, which is many r²SCAN relaxations and elastic bands, in our DFT code, 18 runs (136 atoms): 7 to 7,533 s each on 16 vCPUs (AMD EPYC, Intel Xeon).", "a search for forms and paths with the learned potential PET-OMat-S 1.0, which only proposes structures (136 atoms): 3,097 s on 8 vCPUs (AMD EPYC).", "a stretch of the search for the lowest path, which is many r²SCAN relaxations and elastic bands, in our DFT code (136 atoms): 935 s on one H100.", "r²SCAN single points at the full cutoff, on the fine mesh with a search for lower electronic states, and on the coarse mesh, in our DFT code, 4 runs (136 atoms): 48 to 78 s each on one H100.", "single points in PBEsol, RPBE, optB86b-vdW, in our DFT code (136 atoms): 65 s on one H100.", "single points in HSE06, in our DFT code (136 atoms): 72 s on one H100."]}